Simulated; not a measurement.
{"formula": "La2WO4(TeO3)2", "space_group": "C2/c", "property": "effective masses", "method": {"name": "r²SCAN without spin–orbit coupling or phonons, as the bare bands' conductivity masses, averaged over each edge's carriers at 300 K", "program": "The DFT code and BoltzTraP2 26.3.1"}, "notes": ["A carrier's mass is the harmonic mean over directions.", "The distance to the next band is the least at one k-point, among the states within 0.1 eV of the edge.", "Spin–orbit coupling on its heavy atoms can change the masses markedly.", "Coordinates of k are in the reciprocal axes of the conventional cell.", "The remaining notes are on the crystal's structure and ground state.", "In a wide-gap oxide of Ti, V, Nb, Ta, Mo or W, the gap in r²SCAN is typically 0 to 15% below the measured edge of absorption, by our tests."], "caution": "Some of these results are doubtful; see the notes after them.", "structure": {"cell": {"a": 12.968, "b": 5.578, "c": 12.238, "beta": 90.01}, "sites": [["La", "8f", 0.0969, 0.2417, 0.4434], ["W", "4e", 0, 0.7093, 0.25], ["Te", "8f", 0.1922, 0.2522, 0.1436], ["O", "8f", 0.0091, 0.3975, 0.6072], ["O", "8f", 0.0831, 0.1236, 0.0608], ["O", "8f", 0.1037, 0.0848, 0.7732], ["O", "8f", 0.1224, 0.4112, 0.2583], ["O", "8f", 0.2228, 0.4761, 0.5548]], "relaxed_in": "r²SCAN", "starting_structure": "a guess, made by putting other elements into another crystal's structure, and relaxing or resizing it with learned potentials"}, "values": {"electron_mass_mₑ": 3.7, "electron_masses_by_direction_mₑ": {"at 21° from a": 2.5, "along b": 4.7, "at 21° from the normal to the ab plane": 5.0}, "electron_density_of_states_mass_mₑ": 6.6, "effective_density_of_conduction_states_at_300_K_per_cm3": 4.3e+20, "conduction_bottom_at": "zone-boundary point k = (0.5, 0.5, −0.5)", "distance_to_the_next_conduction_band_eV": 0.0, "hole_mass_mₑ": 4.9, "hole_masses_by_direction_mₑ": {"at 5° from [101]": 2.1, "at 9° from [10−1]": 14, "along b": 15}, "hole_density_of_states_mass_mₑ": 8.2, "effective_density_of_valence_states_at_300_K_per_cm3": 5.9e+20, "valence_top_at": "near k = (0.67, 0, −0.49)", "distance_to_the_next_valence_band_eV": 0.0}, "ground_state": {"method": "r²SCAN", "program": "dft", "energy_above_hull_meV_per_atom": 0, "magnetic_order": "none"}, "notes_on_the_results": {"notes": ["HSE06 puts the valence top at zone-boundary point k = (1, 0, 0), so the holes' masses may differ from these."], "on_the_method": {"known_error": "We have no test on bands as narrow as its electrons' and holes', whose masses depend strongly on the functional, and whose real carriers often hop as small polarons."}}, "run_times": {"this_property": ["r²SCAN single point with band energies, 6 runs (30 atoms, 24 k-points): from 23 s (bands at 42 k-points) to 2.5 min (bands at 320 k-points) on 16 vCPUs, summing to 9.2 min.", "r²SCAN single point with band energies (30 atoms, 24 k-points, bands at 2 k-points): 29 s on 4 vCPUs (Intel Xeon).", "BoltzTraP2, band interpolation and Boltzmann transport (30 atoms, 10 bands, 810 irreducible k-points): 21 s on 4 vCPUs (Intel Xeon).", "Together these used 2.5 vCPU-hours."]}}